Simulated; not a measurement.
{"formula": "WNi12In3", "space_group": "P4/mmm", "property": "orbital make-up of the electronic states", "method": {"name": "r²SCAN, with Löwdin's projections of the states", "program": "our DFT code", "known_error": "In our tests on 61 crystals, our DFT code and VASP agreed within 0.05 eV on a centre and 1 point on a share nine times in ten, but another choice of orbitals often changes a share by 10 to 60% of itself, and typically moves a centre by 0.1 eV, or by 0.3 for an early metal's d and 0.7 for a metal's p."}, "notes": ["Our DFT code projects the states on free atoms' orbitals, made orthogonal by Löwdin's method, and our own script averages over energy, so counts and shares are approximate.", "A shell's centre is the mean energy of the middle 80% of its filled states, over all its element's atoms, and its marks are the means around their 10% and 90% points. Its count includes its share of the bonds, so a formally empty shell has one too.", "Energies are from the Fermi level, and states are counted down to −12 eV, or −17 for W 5d, In 5s and In 5p. A shell may have gaps between its marks, so its centre is a mean and needn't be a level. Weight in a distant band can pull a mark far out, and the centre too.", "Densities of states are of both spins, and are converged to about 5%, except beside narrow peaks and in dips. Those at the Fermi level are averaged over about 0.1 eV, so beside a steep edge they take in its tail.", "The rest of the states lies in shells that aren't named, such as most elements' outer s, or in no orbital, as between the atoms. Most metals' empty p shells aren't projected on, so their neighbours' counts and shares take in part of that weight.", "These states are calculated without spin–orbit coupling, which would split In 5p and W 5d."], "caution": "The crystal's structure or ground state is in some doubt; see the notes after the results.", "values": {"filled_shells": {"W 5d": {"electrons_per_atom": 5.0, "centre_eV": -4.04, "lower_mark_eV": -5.7, "upper_mark_eV": -1.6}, "Ni 3d": {"electrons_per_atom": 8.9, "centre_eV": -1.95, "lower_mark_eV": -3.7, "upper_mark_eV": -0.7}, "In 5s": {"electrons_per_atom": 1.3, "centre_eV": -6.76, "lower_mark_eV": -9.2, "upper_mark_eV": -2.3}, "In 5p": {"electrons_per_atom": 2.5, "centre_eV": -4.11, "lower_mark_eV": -7.3, "upper_mark_eV": -1.7}}, "states_at_the_fermi_level_per_eV_per_atom": 0.41, "mean_states_per_eV_per_atom_in_ranges_from_the_fermi_level": {"−1.5 to 0 eV": 1.8, "−0.3 to 0 eV": 0.5, "0 to 0.3 eV": 0.5, "0 to 1.5 eV": 0.59}, "shares_at_the_fermi_level_percent": {"Ni 3d": 83, "In 5p": 6, "W 5d": 4, "In 5s": 2, "the rest": 6}, "states_at_the_fermi_level_per_eV_per_atom_of_its_element": {"W 5d": 0.24, "Ni 3d": 0.46, "In 5s": 0.054, "In 5p": 0.12}}, "structure": {"cell": {"a": 3.669, "c": 14.672}, "sites": [["W", "1a", 0, 0, 0], ["Ni", "1c", 0.5, 0.5, 0], ["Ni", "1d", 0.5, 0.5, 0.5], ["Ni", "2h", 0.5, 0.5, 0.2441], ["Ni", "4i", 0, 0.5, 0.1153], ["Ni", "4i", 0, 0.5, 0.3736], ["In", "1b", 0, 0, 0.5], ["In", "2g", 0, 0, 0.2481]], "relaxed_in": "r²SCAN", "starting_structure": "a guess, made by putting other elements into a known structure and scaling its cell"}, "ground_state": {"method": "r²SCAN", "program": "our DFT code", "energy_above_hull_meV_per_atom": 38, "magnetic_order": "ferromagnetic", "kind_of_order_is_decided_in_this_method": false}, "notes_on_the_results": {"notes": ["Within 1.5 eV of the Fermi level the density of states, per eV and atom and averaged over about 0.1 eV, is highest (2.66) at −1.00 eV. Within 1.5 eV of the Fermi level it is lowest (0.31) at the upper end of that range.", "The remaining notes are on the crystal's structure and ground state.", "The magnetic order is undecided, since the lowest states are too close to rank with confidence. DFT often gives a metal weak moments that the real one lacks, so this one's may not be real."]}, "run_times": {"this_property": ["Our DFT code, r²SCAN single point with density of states (16 atoms, 300 k-points, 1,620-point k-mesh for the density of states, spin-polarised): 2.8 min on 16 vCPUs (Intel Xeon)."]}}